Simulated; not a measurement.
{"material": "Im-3m Na(100) on F-43m AlP(110)", "family": "metals on semiconductors and insulators", "design": {"substrate": "AlP", "film": "Na", "fit": 1}, "method": "One abrupt interface between two stoichiometric slabs in vacuum, at 0 K, with the film strained to the substrate. Indices are on the axes of each space group's standard setting. Each crystal was relaxed beforehand in r²SCAN+rVV10 in VASP. The learned potential PET-MAD ranked its faces and endings, and with D3 chose the arrangement, and but for magnetic metals and some other magnets set the film's thinning and inner displacements and each slab's far face, which DFT holds as they are. r²SCAN+rVV10 in our DFT code (PAW, 480 eV, dipole correction) relaxed up to 6 Å on each side of the interface, and the same atoms of each slab alone, for up to three pairs of endings. The values are those of the pair with the highest work of separation less the cost of its two cuts, which is the potential's less what the bare slabs gain in DFT. Band edges are those of the unstrained bulk crystals in HSE06, plus any spin–orbit shift from r²SCAN in VASP, lined up by the atoms' potentials in each slab's middle, and followed to the interface along any field there.", "check_against_measurements": {"summary": "The barriers were compared with published measurements on 249 pairs, whatever face was measured and with a pair's two barriers related by its measured gap, and were 0.45 eV off for electrons and 0.53 for holes (root mean square), with the largest misses on wide gaps. Their differences between two substrates under one metal beat predicting none, though for electrons only narrowly without the gaps of over 5 eV, but those between two metals on one substrate didn't: they were 0.44 eV off against 0.38, though 70% of those measured at 0.2 eV or more had the right sign. The works were compared with those of 62 pairs, mostly from liquid drops on ceramics or glass and then raised by 28% (the median by which the solid metals' calculated surface energies exceed their liquids' measured surface tensions), and were 0.76 J/m² too high on average, most of all on nitrides, SiC and diamond, and their differences were worse than predicting none (1.04 against 0.54 J/m²). The dipole is unchecked. Where two metals' barriers were calculated to differ by 0.65 eV or more, the measured difference was typically a third of that, so a ranking of metals is the calculation's, and may not hold in real contacts. The 25 electron barriers that were calculated at 0.6 eV or less, with 1.5 eV or more for holes, were 0.5 eV too low on average. About a fifth of the library was added after this comparison: most of its magnets, ordered alloys and semimetals, every crystal of over 24 atoms, and those with Pr, Nd or a noble gas. Eleven electron barriers with those metals, seven of them Cr's, were then 0.77 eV off, or 0.43 without Cr on BN, which was 2.2 eV too low. Three more were stopped unfinished.", "properties": {"electron barrier": {"bar": "missed, with an error in a change of substrate of 0.63 eV, against a bar of 0.40 and 1.31 for predicting no change", "least_change_taken_as_resolved": "0.65 eV"}, "hole barrier": {"bar": "missed, with an error in a change of substrate of 0.80 eV, against a bar of 0.40 and 1.71 for predicting no change", "least_change_taken_as_resolved": "0.8 eV"}}, "failed": {"a barrier's change between two metals on one substrate": "an error of 0.44 eV, against a bar of 0.40 and 0.38 for predicting no change", "work of separation": "an error in a change of 1.04 J/m², against a bar of 0.45 and 0.54 for predicting no change"}}, "known_limit": "Against measurements of liquid metals on crystals with a gap, this method's works of separation did worse than predicting no change. They are those of ideal, clean faces, and can be many times the measured ones, above all on diamond, SiC and nitrides. Our DFT code often warns that a k-mesh, which is shifted off Γ, lacks the crystal's symmetry. For 107 bulk crystals with that warning, the HSE06 gaps were within 0.1 eV of VASP's. Its effect on the slabs is untested.", "warnings": ["Nothing tests how far the two crystals would react in time, or whether this interface could be grown. Other faces, endings or oxygen contents can give very different values."], "caution": "Some of these results are doubtful; see the notes after them.", "substrate": {"formula": "AlP", "space_group": "F-43m", "lattice_lengths_A": [5.464, 5.464, 5.464], "face": "(110)", "cells_in_the_ending": 1, "outer_planes_before_relaxing": "AlP, AlP at 1.9 Å", "on_the_relaxed_bare_face": "each element's outermost atom lies at a depth of 0.0 Å for P and 0.6 Å for Al", "hse06_gap_eV": 2.27, "r2scan_rvv10_gap_without_spin_orbit_coupling_eV": 1.86, "spin_orbit_coupling_included": false, "bare_ionisation_energy_eV": 6.29, "bare_electron_affinity_eV": 4.02}, "film": {"formula": "Na", "space_group": "Im-3m", "lattice_lengths_A": [4.183, 4.183, 4.183], "face": "(100)", "cells_in_the_ending": 1, "outer_planes_before_relaxing": "Na, Na at 2.1 Å", "note": "The lattice lengths are the unstrained crystal's, and the bare levels the strained film's.", "bare_work_function_eV": 2.71}, "fit": "6 cells of Na(100) on 5 of AlP(110), with [02-1] along [1-11], in 105.5 Å² and 136 atoms; the film is strained by +3.2% and −2.6% in the plane and −0.1% along its normal", "values": {"electron_barrier_eV": 0.77, "hole_barrier_eV": 1.49, "work_of_separation_J_per_m2": 0.84, "shortest_distance_across_A": 2.77, "interface_dipole_eV": -2.08}, "standard_errors": {}, "definitions": {"electron_barrier_eV": "The substrate's conduction edge less the Fermi level.", "hole_barrier_eV": "The Fermi level less the substrate's valence edge.", "work_of_separation_J_per_m2": "The energy to part the interface into two relaxed slabs, with the film still strained.", "shortest_distance_across_A": "The shortest distance between an atom of the substrate and one of the film.", "interface_dipole_eV": "How far joining raises the film's levels against the substrate's, from where a common vacuum level puts them."}, "search": ["the learned potential PET-MAD, with D3's dispersion, relaxed 32 placings, and has a work of separation of 0.83 J/m² for this one", "AlP ends, before relaxing and in one cell of its face, in AlP, AlP at 1.9 Å"], "other_endings": [], "bonding": "shortest distance across 2.77 Å (Na–P, the film's atom first); contacts within 1.17 times their covalent radii and 0.7 Å of both atoms' shortest: Na–P 14.2 per nm² at 2.77–2.97 Å, Na–Al 17.1 per nm² at 3.08–3.28 Å", "structure": {"cell_A": [[-7.727, 5.464, 0.0], [-3.863, -10.927, 0.0], [0.0, 0.0, 43.2]], "symbols": "Al P Al P Al P Al P Al P Al P Al P Al P Al P Al P Al P Al P Al P Al P Al P Al P Al P Al P Al P Al P Al P Al P Al P Al P Al P Al P Al P Al P Al P Al P Al P Al P Al P Al P Al P Al P Al P Al P Al P Al P Al P Al P Al P Al P Al P Al P Al P Al P Al P Al P Na Na Na Na Na Na Na Na Na Na Na Na Na Na Na Na Na Na Na Na Na Na Na Na Na Na Na Na Na Na Na Na Na Na Na Na", "substrate_atoms": 100, "positions_from_the_learned_potential_A": [[-5.8, -3.14, 7.32], [-7.73, -4.24, 6.71], [-7.73, -5.46, 8.73], [-5.8, -1.36, 8.83], [-5.79, -2.75, 10.76], [-7.73, -4.12, 10.73], [-7.73, -5.46, 12.67], [-5.8, -1.37, 12.67], [-5.8, -2.73, 14.6], [-7.73, -4.1, 14.6], [-7.73, -5.46, 16.54], [-5.8, -1.37, 16.54], [-5.8, -2.73, 18.47], [-7.73, -4.1, 18.47], [-7.73, -5.47, 20.38], [-5.78, -1.39, 20.42], [-5.83, -2.76, 22.35], [-7.77, -4.09, 22.3], [-7.77, -5.48, 24.2], [-5.81, -1.48, 24.38], [-5.8, 2.33, 7.32], [-7.73, 1.22, 6.71], [-7.73, 0.0, 8.73], [-5.8, 4.1, 8.83], [-5.79, 2.72, 10.76], [-7.73, 1.34, 10.73], [-7.73, 0.0, 12.67], [-9.66, -6.83, 12.67], [-5.8, 2.73, 14.6], [-7.73, 1.37, 14.6], [-7.73, 0.0, 16.54], [-9.66, -6.83, 16.54], [-5.8, 2.73, 18.47], [-7.73, 1.37, 18.47], [-7.72, -0.02, 20.38], [-5.8, 4.1, 20.4], [-5.84, 2.76, 22.35], [-7.72, 1.33, 22.33], [-7.74, -0.03, 24.27], [-5.82, 4.04, 24.31], [-1.94, -3.14, 7.32], [-3.87, -4.24, 6.71], [-3.86, -5.46, 8.73], [-1.93, -1.36, 8.83], [-1.93, -2.75, 10.76], [-3.86, -4.12, 10.73], [-3.86, -5.46, 12.67], [-1.93, -1.37, 12.67], [-1.93, -2.73, 14.6], [-3.86, -4.1, 14.6], [-3.86, -5.46, 16.54], [-1.93, -1.37, 16.54], [-1.93, -2.73, 18.47], [-3.86, -4.1, 18.47], [-3.87, -5.45, 20.38], [-1.94, -1.36, 20.43], [-1.92, -2.75, 22.35], [-3.88, -4.09, 22.32], [-3.88, -5.57, 24.13], [-1.92, -1.46, 24.37], [-5.8, -8.6, 7.32], [-3.87, 1.22, 6.71], [-3.86, 0.0, 8.73], [-5.8, -6.83, 8.83], [-5.79, -8.21, 10.76], [-3.86, 1.34, 10.73], [-3.86, 0.0, 12.67], [-5.8, -6.83, 12.67], [-5.8, -8.2, 14.6], [-3.86, 1.37, 14.6], [-3.86, 0.0, 16.54], [-5.8, -6.83, 16.54], [-5.8, -8.2, 18.47], [-3.86, 1.37, 18.47], [-3.87, -0.0, 20.37], [-5.8, -6.82, 20.38], [-5.74, -8.19, 22.3], [-3.87, 1.39, 22.33], [-3.87, -0.44, 23.74], [-5.84, -6.9, 24.25], [-9.66, -3.14, 7.32], [-3.87, -9.7, 6.71], [-3.86, -10.92, 8.73], [-9.66, -1.36, 8.83], [-9.66, -2.75, 10.76], [-3.86, -9.59, 10.73], [0.0, 0.0, 12.67], [-9.66, -1.37, 12.67], [-9.66, -2.73, 14.6], [-3.86, -9.56, 14.6], [0.0, 0.0, 16.54], [-9.66, -1.37, 16.54], [-9.66, -2.73, 18.47], [-3.86, -9.56, 18.47], [-0.0, -0.0, 20.39], [-9.67, -1.36, 20.4], [-9.66, -2.7, 22.35], [-3.83, -9.6, 22.33], [-0.01, -0.02, 24.28], [-9.67, -1.42, 24.34], [-3.0, -6.38, 36.49], [-7.84, -1.83, 34.34], [-3.01, -6.39, 32.28], [-8.1, -1.26, 29.95], [-9.64, -0.06, 26.84], [-7.77, -2.9, 25.88], [-1.07, -0.92, 36.49], [-5.91, 3.63, 34.34], [-1.08, -0.92, 32.28], [-6.2, 3.41, 29.92], [-1.79, -0.22, 27.09], [-9.6, -5.61, 26.91], [-6.87, -8.21, 36.49], [-3.97, -9.11, 34.34], [-6.87, -8.21, 32.28], [-3.6, -9.38, 29.84], [-6.91, -8.2, 28.76], [-3.91, -8.29, 25.9], [-8.8, -4.56, 36.49], [-5.91, -5.47, 34.34], [-8.8, -4.56, 32.28], [-4.2, -5.8, 29.45], [-7.23, -4.42, 29.47], [-5.83, -5.55, 26.72], [-4.94, -2.74, 36.49], [-2.04, -3.65, 34.34], [-4.94, -2.74, 32.28], [-1.87, -3.23, 29.74], [-3.88, -2.85, 26.02], [-7.66, 2.59, 25.88], [-6.87, 0.9, 36.49], [-3.97, -0.01, 34.34], [-6.87, 0.9, 32.28], [-4.08, -0.28, 30.06], [-5.93, -0.04, 27.04], [-3.86, 2.33, 25.34]], "relaxed_positions_A": [[-5.8, -3.14, 7.32], [-7.73, -4.24, 6.71], [-7.73, -5.46, 8.73], [-5.8, -1.36, 8.83], [-5.79, -2.75, 10.76], [-7.73, -4.12, 10.73], [-7.73, -5.46, 12.67], [-5.8, -1.37, 12.67], [-5.8, -2.73, 14.6], [-7.73, -4.1, 14.6], [-7.73, -5.46, 16.54], [-5.8, -1.37, 16.54], [-5.8, -2.73, 18.47], [-7.73, -4.1, 18.47], [-7.73, -5.47, 20.4], [-5.8, -1.37, 20.41], [-5.8, -2.73, 22.35], [-7.74, -4.09, 22.33], [-7.74, -5.54, 24.19], [-5.81, -1.48, 24.37], [-5.8, 2.33, 7.32], [-7.73, 1.22, 6.71], [-7.73, 0.0, 8.73], [-5.8, 4.1, 8.83], [-5.79, 2.72, 10.76], [-7.73, 1.34, 10.73], [-7.73, 0.0, 12.67], [-9.66, -6.83, 12.67], [-5.8, 2.73, 14.6], [-7.73, 1.37, 14.6], [-7.73, 0.0, 16.54], [-9.66, -6.83, 16.54], [-5.8, 2.73, 18.47], [-7.73, 1.37, 18.47], [-7.73, -0.01, 20.4], [-5.79, 4.09, 20.4], [-5.82, 2.74, 22.34], [-7.72, 1.34, 22.35], [-7.73, -0.06, 24.28], [-5.81, 4.04, 24.3], [-1.94, -3.14, 7.32], [-3.87, -4.24, 6.71], [-3.86, -5.46, 8.73], [-1.93, -1.36, 8.83], [-1.93, -2.75, 10.76], [-3.86, -4.12, 10.73], [-3.86, -5.46, 12.67], [-1.93, -1.37, 12.67], [-1.93, -2.73, 14.6], [-3.86, -4.1, 14.6], [-3.86, -5.46, 16.54], [-1.93, -1.37, 16.54], [-1.93, -2.73, 18.47], [-3.86, -4.1, 18.47], [-3.86, -5.47, 20.4], [-1.93, -1.37, 20.41], [-1.92, -2.73, 22.35], [-3.86, -4.09, 22.33], [-3.84, -5.54, 24.2], [-1.91, -1.47, 24.36], [-5.8, -8.6, 7.32], [-3.87, 1.22, 6.71], [-3.86, 0.0, 8.73], [-5.8, -6.83, 8.83], [-5.79, -8.21, 10.76], [-3.86, 1.34, 10.73], [-3.86, 0.0, 12.67], [-5.8, -6.83, 12.67], [-5.8, -8.2, 14.6], [-3.86, 1.37, 14.6], [-3.86, 0.0, 16.54], [-5.8, -6.83, 16.54], [-5.8, -8.2, 18.47], [-3.86, 1.37, 18.47], [-3.86, -0.01, 20.39], [-5.8, -6.83, 20.39], [-5.77, -8.19, 22.32], [-3.87, 1.37, 22.35], [-3.86, -0.26, 24.04], [-5.79, -6.88, 24.26], [-9.66, -3.14, 7.32], [-3.87, -9.7, 6.71], [-3.86, -10.92, 8.73], [-9.66, -1.36, 8.83], [-9.66, -2.75, 10.76], [-3.86, -9.59, 10.73], [0.0, 0.0, 12.67], [-9.66, -1.37, 12.67], [-9.66, -2.73, 14.6], [-3.86, -9.56, 14.6], [0.0, 0.0, 16.54], [-9.66, -1.37, 16.54], [-9.66, -2.73, 18.47], [-3.86, -9.56, 18.47], [0.0, -0.0, 20.4], [-9.66, -1.37, 20.4], [-9.67, -2.72, 22.34], [-3.86, -9.58, 22.35], [-0.01, -0.03, 24.29], [-9.66, -1.45, 24.32], [-3.0, -6.43, 36.6], [-7.83, -1.87, 34.45], [-3.0, -6.43, 32.39], [-8.09, -1.22, 29.94], [-9.65, -0.07, 26.83], [-7.79, -2.87, 25.86], [-1.06, -0.96, 36.6], [-5.9, 3.59, 34.45], [-1.07, -0.96, 32.39], [-6.17, 3.4, 29.99], [-1.85, -0.14, 26.98], [-9.62, -5.58, 26.85], [-6.86, -8.25, 36.6], [-3.97, -9.16, 34.45], [-6.86, -8.25, 32.39], [-3.6, -9.38, 29.83], [-6.84, -8.16, 28.82], [-3.9, -8.29, 25.9], [-8.79, -4.61, 36.6], [-5.9, -5.51, 34.45], [-8.8, -4.61, 32.39], [-4.22, -5.74, 29.54], [-7.38, -4.48, 29.44], [-5.82, -5.48, 26.65], [-4.93, -2.79, 36.6], [-2.03, -3.69, 34.45], [-4.93, -2.79, 32.39], [-1.85, -3.21, 29.74], [-3.87, -2.86, 25.96], [-7.68, 2.59, 25.88], [-6.86, 0.86, 36.6], [-3.97, -0.05, 34.45], [-6.86, 0.86, 32.39], [-4.1, -0.28, 30.12], [-5.84, -0.02, 26.96], [-3.86, 2.46, 25.48]], "largest_force_eV_per_A": 0.041}, "notes_on_the_results": {"warnings": ["The joined cell has rearranged, moving an atom of Na in Na by 2.6 Å, and another search could end elsewhere.", "In the joined cell, through much of the slab of Na, some distances between neighbours have changed by about 0.4 Å beyond any strain, so it may no longer have the structure that is named."]}, "run_times": ["structure search with the learned potential PET-MAD and D3 (136 atoms): 291 s on 16 vCPUs (AMD EPYC).", "r²SCAN+rVV10 potentials and edges of a bulk crystal in our DFT code (2 atoms): 12 s on 16 vCPUs (AMD EPYC).", "HSE06 band edges of a bulk crystal in our DFT code (2 atoms): 4 s on 16 vCPUs (AMD EPYC).", "r²SCAN+rVV10 relaxation of a slab in our DFT code, 3 runs (36 to 136 atoms): 29 to 274 s each on 16 vCPUs (Intel Xeon).", "r²SCAN+rVV10 single point of a slab in our DFT code, 3 runs (36 to 136 atoms): 57 to 527 s each on 16 vCPUs (Intel Xeon)."]}